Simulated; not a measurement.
{"formula": "La6Si11", "space_group": "P2_1/c", "property": "Bader charges", "method": {"name": "r²SCAN, with Bader's analysis of the density", "program": "our DFT code", "known_error": "In our tests on over 100 crystals, our DFT code's and VASP's mean charges of an element differed by 0.01 e in the median, and by about 0.3 e at most, in perchlorates, where our DFT code's match a calculation with all the electrons."}, "notes": ["Sites are numbered by element in the order of the structure's list, and are given only where an element's atoms differ by 0.05 e or more.", "A Bader charge is not an oxidation state: in a salt it's usually smaller, and in an alloy it also counts how the atoms share the space.", "Our own script averages the atoms' charges, and gives any maximum of the density on a bond between two like atoms of a non-metal or metalloid to those atoms.", "Electrons between the atoms, as in an electride, count as an atom's unless the density has a maximum there."], "structure": {"cell": {"a": 8.552, "b": 13.957, "c": 15.489, "beta": 123.5}, "sites": [["La", "4e", 0.0417, 0.1215, 0.1672], ["La", "4e", 0.1244, 0.6258, 0.0005], ["La", "4e", 0.2078, 0.1275, 0.8333], ["La", "4e", 0.2912, 0.629, 0.6676], ["La", "4e", 0.3749, 0.1265, 0.5005], ["La", "4e", 0.4572, 0.6209, 0.3332], ["Si", "4e", 0.0402, 0.5406, 0.1658], ["Si", "4e", 0.1209, 0.2083, 0.9954], ["Si", "4e", 0.1276, 0.0401, 0.0032], ["Si", "4e", 0.2066, 0.5447, 0.8373], ["Si", "4e", 0.2049, 0.7133, 0.8291], ["Si", "4e", 0.2859, 0.0452, 0.6667], ["Si", "4e", 0.2907, 0.2132, 0.6644], ["Si", "4e", 0.3727, 0.7084, 0.4986], ["Si", "4e", 0.3742, 0.5403, 0.5001], ["Si", "4e", 0.4573, 0.0338, 0.3333], ["Si", "4e", 0.4585, 0.2034, 0.3335]], "relaxed_in": "r²SCAN", "starting_structure": "a guess, made by putting other elements into another crystal's structure, and relaxing or resizing it with learned potentials"}, "values": {"mean_charges_e": {"La": 1.42, "Si": -0.78}, "charges_of_unlike_sites_e": {"Si1": -0.86, "Si2": -0.79, "Si3": -0.78, "Si4": -0.79, "Si5": -0.81, "Si6": -0.72, "Si7": -0.78, "Si8": -0.76, "Si9": -0.71, "Si10": -0.72, "Si11": -0.81}, "mean_basin_volumes_Å3": {"La": 22.7, "Si": 22.6}}, "ground_state": {"method": "r²SCAN", "program": "our DFT code", "energy_above_hull_meV_per_atom": 0, "magnetic_order": "none"}, "run_times": {"this_property": ["Our DFT code, r²SCAN single point with Bader charges (68 atoms, 60 k-points): 3.3 min on 16 vCPUs (Intel Xeon)."]}}